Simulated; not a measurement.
{"what": "One Ar atom of 50 eV hits α-quartz SiO₂(0001) with 9.7 geminal silanols per nm², along the normal, as an ion from a plasma would", "aimed_at": "a point 0.1 Å from the highest Si atom", "series": "Other records change one of the energy, the projectile, the angle, the aim and the surface.", "method": "Born–Oppenheimer dynamics on r²SCAN forces from plane-wave PAW DFT in VASP, at a cutoff of 400 eV, with the PAW files Si_GW, O_GW_new, H_GW and Ar_GW, the Γ point, Gaussian smearing of 0.08 eV and no dipole correction. Our script moved the atoms by velocity Verlet, with a varying time step. The slab was relaxed in r²SCAN, to forces of 0.04 eV/Å, and starts at rest, with no thermal or zero-point motion. The Ar arrives as a neutral atom with 50 eV far from the surface, and stands for an ion that has been neutralised on its way in. The atoms at the slab's back are on weak springs, with friction and a mass of at least 16 daltons, so that they take up the shock as a deep solid would. Atoms over 4.8 Å to the side of the first contact have a weaker friction, which takes up what would have spread sideways, unless the projectile has touched them or they're off their sites. Spin-polarised states are tried as atoms come loose. They're also tried every 70 steps while a bond is broken. If a trial's state is lower, and the atom or group that gains the moment is loose, that gets the difference back as motion, having been pulled back by too high a state. Otherwise the difference is lost. Whatever comes clear of the slab is taken out of the cell, and its energy is corrected for the rest of its way by calculating it and the slab apart. The run ends 60 fs after the last atom had 1 eV or was on its way out, or at a limit of time or steps. It goes on for up to 510 fs after the hardest collision while a halogen, or a projectile heavier than He, is driven in and most of the energy is potential, since it may then rebound. If a bond has changed, an atom other than H is over 2 Å from its place, or the slab has gained or lost an atom, it's then relaxed with its back held, which is a sudden quench.", "surface": "The slab was cut from the bulk crystal, with five planes of Si. Its lowest layers are held at the bulk's places, and their cut bonds are capped with OH. Its top was annealed with the learned potential PET-MAD-S 1.6, and r²SCAN+rVV10 then chose among several forms. The cell is Si₃₅O₈₄H₂₈, over 144 Å², and 9.3 Å thick. Here only 49 atoms count as its back, and the rest are free.", "known_errors": "This is one trajectory, and no yield or mean. The first collision changes smoothly with the aim and the energy, but what leaves and what damage stays can change wholly with a shift of a few tenths of an Å, as a real surface's vibrations would bring. The surface is undamaged, where one under a plasma is soon disordered. The electrons stay in their ground state, so an ion's neutralisation energy and any heating of the electrons are left out. Along the part of its path that lies no more than 1 Å outside the slab, Lindhard and Scharff's formula puts the projectile's loss to them at 0.7 eV (1% of its energy), which is only a rough guide for so slow an atom, and ignores the slab's gap, which should lessen it. The usual cells' sizes and frictions were tested with the learned potential NEP89 and a ZBL repulsion, on 780 impacts of Ar at 25 to 75 eV on 13 surfaces, against cells of about 800 to 1,500 atoms, which for the amorphous ones were wider but no deeper. The projectile's fate was the same in 97%, and the energy that it kept differed by a mean 0.4% of the impact's. Where either cell lost an atom off its top, both lost as many in about 70%. The counts of broken bonds differed by 28% of their mean. This sort of impact hasn't been checked against measurements.", "doubts": ["Some of these results are doubtful; see the notes after them."], "depths": "Depths count down from the host's top, which is the highest atom of its own elements in the slab at rest, outside any loose molecule, and are negative above that. Bonds are judged by distance.", "first_atoms_near_the_line_of_flight_in_r²SCAN": [{"atom": "O", "depth_Å": 0.0, "off_the_line_by_Å": 1.36, "bonded_to": "1 Si and 1 H", "its_shortest_bond_Å": 0.98, "Bader_charge_e": -1.52}, {"atom": "O", "depth_Å": 0.24, "off_the_line_by_Å": 1.42, "bonded_to": "1 Si and 1 H", "its_shortest_bond_Å": 0.99, "Bader_charge_e": -1.54}, {"atom": "Si", "depth_Å": 0.99, "off_the_line_by_Å": 0.1, "bonded_to": "4 O", "its_shortest_bond_Å": 1.62, "Bader_charge_e": 3.22}, {"atom": "O", "depth_Å": 1.48, "off_the_line_by_Å": 1.45, "bonded_to": "2 Si", "its_shortest_bond_Å": 1.62, "Bader_charge_e": -1.62}], "outcome_in_r²SCAN": "The Ar is reflected, and keeps 1.56 eV (3.1% of its energy). Nothing else leaves within 401 fs. Once relaxed, atoms of the slab that have moved by over 1 Å: 1 Si, 1 O and 2 H (the deepest began 1.0 Å beneath the host's top). The furthest move is 2.24 Å. Bonds between its remaining atoms that are broken: 1 Si–O. New ones: 2 Si–O (1.74 to 1.85 Å).", "the_trajectory_in_r²SCAN": {"fs": 401, "steps": 361, "the_projectile's_greatest_depth_Å": -0.07, "its_closest_approaches_Å": {"H": 2.15, "O": 1.73, "Si": 1.41}, "what_came_clear": [{"what": "Ar", "through": "the top", "clear_after_fs": 165, "kinetic_energy_far_away_eV": 1.56, "degrees_from_the_normal": 30, "turned_by_degrees": 150, "cost_of_the_rest_of_its_way_when_taken_out_eV": 0.02}], "greatest_kinetic_energy_of_one_of_the_slab's_atoms_eV": {"Si": {"in_the_trajectory": 13.81, "from_a_head-on_collision_of_two_free_atoms": 48.48}, "O": {"in_the_trajectory": 7.26, "from_a_head-on_collision_of_two_free_atoms": 40.84}, "H": {"in_the_trajectory": 0.96, "from_a_head-on_collision_of_two_free_atoms": 4.8}}, "where_the_energy_is_at_the_end_eV": {"the_motion_of_all_that_left": 1.56, "the_motion_of_all_that_stayed": 10.32, "potential_energy": 16.01, "taken_up_by_friction": 23.39, "lost_by_the_total's_error": -1.3}, "some_steps": {"columns": ["fs", "the projectile's depth, Å", "its kinetic energy, eV", "its nearest atom, Å", "the slab's kinetic energy, eV", "the potential energy, eV"], "rows": [[0.8, -3.02, 50.01, "O 3.31", 0.0, -0.01], [5.0, -2.37, 49.78, "O 2.73", 0.0, 0.2], [9.2, -1.73, 48.06, "O 2.21", 0.03, 1.86], [13.5, -1.1, 40.78, "O 1.82", 0.76, 8.4], [19.0, -0.42, 19.92, "Si 1.48", 9.44, 20.58], [21.1, -0.25, 9.45, "Si 1.41", 17.65, 22.91], [36.0, -0.11, 1.26, "O 2.16", 27.97, 20.63], [59.4, -0.53, 1.59, "H 2.16", 19.13, 29.0], [82.0, -1.03, 1.55, "H 2.21", 15.7, 31.49], [104.8, -1.56, 1.56, "H 2.49", 12.12, 33.18], [127.7, -2.1, 1.58, "H 2.76", 12.87, 30.63], [149.6, -2.63, 1.59, "H 3.22", 14.4, 27.75], [190.4, null, null, null, 16.96, 22.64], [392.1, null, null, null, 10.31, 16.52]]}}, "the_hardest_collision": {"about": "The step with the greatest force on the projectile, before anything had left. Its potential energy counts from the slab at rest and the projectile far away, and is a single point in each method on r²SCAN's structures.", "fs": 21.1, "depth_Å": -0.25, "nearest_atom": "Si", "distance_Å": 1.41, "r²SCAN_force_eV_per_Å": 68.5, "the_projectile's_kinetic_energy_eV": 9.45, "potential_energy_eV": {"r²SCAN": 22.91, "r²SCAN+rVV10": 22.74, "PBEsol": 22.05, "RPBE": 23.6}, "the_methods'_spread": "1.55 eV, which is 3% of the impact's energy"}, "afterwards": {"about": "The slab was relaxed in r²SCAN to forces of 0.05 eV/Å, which can leave a few tenths of an eV of strain. The lasting energy is that of this slab, and of each atom or group that was taken out, relaxed and at rest, over the untouched slab's and the free projectile's. The other methods' are single points on r²SCAN's structures.", "lasting_energy_eV (negative is downhill)": {"r²SCAN": 4.33, "r²SCAN+rVV10": 4.28, "PBEsol": 3.88, "RPBE": 4.27}, "methods_on_its_sign": "they agree", "starting_places_with_no_like_atom_within_1_Å": "1 Si, 1 O and 2 H", "the_furthest_moves_of_over_1_Å": ["H from -2.00 0.66 0.00 to -1.63 1.20 -2.14", "O from -1.03 0.88 0.00 to -2.10 1.86 -1.60", "H from 2.60 -0.93 0.00 to 4.25 -0.84 1.14", "Si from -0.09 -0.03 -0.99 to 0.50 -1.01 -1.90"]}, "starting_structure": {"about": "36 atoms at and beneath the first contact, relaxed in r²SCAN. All places are in Cartesian Å, with x and y from the aim, and z from the host's top. The line of flight crosses x = y = 0 at z = -0.99.", "cell": [[6.439, 11.153, 0.0], [-12.878, 0.0, 0.0], [0.0, 0.0, 23.3]], "r²SCAN_gap_on_these_k-points_eV": 6.46, "atoms": ["H -2.00 0.66 0.00", "O -1.03 0.88 0.00", "H 2.60 -0.93 0.00", "O 3.56 -0.72 0.00", "O -0.12 -3.91 -0.01", "H 1.67 3.84 -0.01", "H -1.08 -4.12 -0.01", "H 0.24 -2.15 -0.08", "H -0.68 2.63 -0.07", "H 3.91 1.04 -0.08", "H -4.36 -0.56 -0.08", "O 0.65 -1.27 -0.24", "O -0.27 3.52 -0.24", "O -3.95 0.32 -0.24", "O 4.33 1.92 -0.24", "Si -0.09 -0.03 -0.99", "Si 3.58 3.15 -0.99", "O 1.16 0.88 -1.48", "O -2.53 -2.31 -1.47", "O -3.45 2.47 -1.47", "O 2.08 -3.90 -1.48", "O -0.98 -0.42 -2.29", "O 2.70 2.77 -2.30", "O 3.62 -2.01 -2.29", "Si 1.63 1.67 -2.81", "Si -2.05 -1.51 -2.80", "Si 2.55 -3.10 -2.80", "O 0.35 2.36 -3.51", "O 1.27 -2.41 -3.50", "O -3.33 -0.83 -3.50", "O -1.34 -2.47 -3.90", "O 2.34 0.72 -3.90", "O -2.26 2.31 -3.90", "Si -0.81 2.11 -4.61", "Si 0.11 -2.66 -4.60", "O -0.78 0.61 -5.20"]}, "notes_on_the_results": {"doubts": ["The total energy rose by up to 1.31 eV (3% of the impact's energy)."]}, "run_times": ["r²SCAN relaxation in VASP (147 atoms): 2,032 s on 32 vCPUs (AMD EPYC).", "single points of a free atom or molecule in VASP, in several spin states (r²SCAN) (1 atoms): 32 s on 16 vCPUs (AMD EPYC).", "a leg of a r²SCAN trajectory in VASP, 3 runs (148 atoms): 2,357 to 7,240 s each on 32 vCPUs (AMD EPYC, Intel Xeon).", "r²SCAN relaxation in VASP, after an impact, 2 runs (147 atoms): 1,087 to 2,745 s each on 32 vCPUs (AMD EPYC).", "single points in VASP (r²SCAN, r²SCAN+rVV10, PBEsol, RPBE), 3 runs (147 to 148 atoms): 230 to 398 s each on 32 vCPUs (AMD EPYC).", "single points of a free atom or molecule in VASP, in several spin states (r²SCAN, r²SCAN+rVV10, PBEsol, RPBE) (1 atoms): 54 s on 16 vCPUs (AMD EPYC).", "r²SCAN single point in VASP, with Bader's charges by critic2 (147 atoms): 183 s on 32 vCPUs (Intel Xeon)."]}